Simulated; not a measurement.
{"what": "One Ar atom of 50 eV hits chlorinated monoclinic HfO₂(-111), with 2.3 terminal Cl and 6.9 bridging Cl per nm², along the normal, as an ion from a plasma would", "aimed_at": "a point 0.1 Å from the middle of the widest gap between the top atoms", "series": "Other records change one of the energy, the projectile, the angle, the aim and the surface.", "method": "Born–Oppenheimer dynamics on r²SCAN forces from plane-wave PAW DFT in VASP, at a cutoff of 400 eV, with the PAW files Cl_h, Hf_sv_GW, O_GW_new and Ar_GW, the Γ point, Gaussian smearing of 0.08 eV and no dipole correction. Our script moved the atoms by velocity Verlet, with a varying time step. The slab was relaxed in r²SCAN, to forces of 0.04 eV/Å, and starts at rest, with no thermal or zero-point motion. The Ar arrives as a neutral atom with 50 eV far from the surface, and stands for an ion that has been neutralised on its way in. The atoms at the slab's back are on weak springs, with friction and a mass of at least 16 daltons, so that they take up the shock as a deep solid would. Atoms over 6.5 Å to the side of the first contact have a weaker friction, which takes up what would have spread sideways, unless the projectile has touched them or they're off their sites. Spin-polarised states are tried as atoms come loose. They're also tried every 70 steps while a bond is broken. If a trial's state is lower, and the atom or group that gains the moment is loose, that gets the difference back as motion, having been pulled back by too high a state. Otherwise the difference is lost. Whatever comes clear of the slab is taken out of the cell, and its energy is corrected for the rest of its way by calculating it and the slab apart. The run ends 60 fs after the last atom had 1 eV or was on its way out, or at a limit of time or steps. It goes on for up to 510 fs after the hardest collision while a halogen, or a projectile heavier than He, is driven in and most of the energy is potential, since it may then rebound. If a bond has changed, an atom other than H is over 2 Å from its place, or the slab has gained or lost an atom, it's then relaxed with its back held, which is a sudden quench.", "surface": "The slab was cut from the bulk crystal, with 3 trilayers, of which the lowest is held. Some of the top layer's O were each exchanged for two Cl, at places that were sought with the learned potential PET-MAD and ranked in r²SCAN+rVV10. Its back has the same ending, which is held too. Its Cl are crowded, as close as about 3 Å, so taking one off also releases strain. For this impact it was repeated sideways, to 2 times the area. The cell is Hf₇₂Cl₄₈O₁₂₀, over 262 Å², and 11.3 Å thick. Here only 84 atoms count as its back, and the rest are free.", "known_errors": "This is one trajectory, and no yield or mean. The first collision changes smoothly with the aim and the energy, but what leaves and what damage stays can change wholly with a shift of a few tenths of an Å, as a real surface's vibrations would bring. The surface is undamaged, where one under a plasma is soon disordered. The electrons stay in their ground state, so an ion's neutralisation energy and any heating of the electrons are left out. Along the part of its path that lies no more than 1 Å outside the slab, Lindhard and Scharff's formula puts the projectile's loss to them at 4.5 eV (9% of its energy), which is only a rough guide for so slow an atom, and ignores the slab's gap, which should lessen it. The usual cells' sizes and frictions were tested with the learned potential NEP89 and a ZBL repulsion, on 780 impacts of Ar at 25 to 75 eV on 13 surfaces, against cells of about 800 to 1,500 atoms, which for the amorphous ones were wider but no deeper. The projectile's fate was the same in 97%, and the energy that it kept differed by a mean 0.4% of the impact's. Where either cell lost an atom off its top, both lost as many in about 70%. The counts of broken bonds differed by 28% of their mean. This sort of impact hasn't been checked against measurements.", "depths": "Depths count down from the host's top, which is the highest atom of its own elements in the slab at rest, outside any loose molecule, and are negative above that. Bonds are judged by distance.", "first_atoms_near_the_line_of_flight_in_r²SCAN": [{"atom": "O", "depth_Å": 0.63, "off_the_line_by_Å": 0.14, "bonded_to": "3 Hf", "its_shortest_bond_Å": 2.07, "Bader_charge_e": -1.31}, {"atom": "Hf", "depth_Å": 0.15, "off_the_line_by_Å": 1.89, "bonded_to": "2 Cl and 5 O", "its_shortest_bond_Å": 1.98, "Bader_charge_e": 2.58}, {"atom": "O", "depth_Å": 2.65, "off_the_line_by_Å": 1.98, "bonded_to": "4 Hf", "its_shortest_bond_Å": 2.12, "Bader_charge_e": -1.35}, {"atom": "O", "depth_Å": 4.2, "off_the_line_by_Å": 0.31, "bonded_to": "4 Hf", "its_shortest_bond_Å": 2.13, "Bader_charge_e": -1.34}], "outcome_in_r²SCAN": "The Ar hasn't left by the end, when it's 0.9 Å beneath the host's top, with 0.4 eV of kinetic energy. Once relaxed it lies 0.9 Å beneath the host's top, 2.46 Å from the nearest O. Nothing leaves within 337 fs. Once relaxed, atoms of the slab that have moved by over 1 Å: 1 Hf, 1 Cl and 5 O (the deepest began 4.8 Å beneath the host's top), of which 4 took a like atom's place. The furthest move is 3.55 Å. Bonds between its remaining atoms that are broken: 12 Hf–O. New ones: 10 Hf–O (1.99 to 2.37 Å).", "the_trajectory_in_r²SCAN": {"fs": 337, "steps": 173, "the_projectile's_greatest_depth_Å": 3.61, "its_closest_approaches_Å": {"Cl": 2.25, "Hf": 1.91, "O": 1.42}, "greatest_kinetic_energy_of_one_of_the_slab's_atoms_eV": {"O": {"in_the_trajectory": 21.55, "from_a_head-on_collision_of_two_free_atoms": 40.84}, "Hf": {"in_the_trajectory": 2.03, "from_a_head-on_collision_of_two_free_atoms": 29.89}, "Cl": {"in_the_trajectory": 1.04, "from_a_head-on_collision_of_two_free_atoms": 49.82}}, "where_the_energy_is_at_the_end_eV": {"the_motion_of_all_that_left": 0.0, "the_motion_of_all_that_stayed": 11.82, "potential_energy": 18.26, "taken_up_by_friction": 20.32, "lost_by_the_total's_error": -0.4}, "some_steps": {"columns": ["fs", "the projectile's depth, Å", "its kinetic energy, eV", "its nearest atom, Å", "the slab's kinetic energy, eV", "the potential energy, eV"], "rows": [[0.8, -4.82, 50.02, "Cl 3.69", 0.0, -0.02], [5.0, -4.17, 49.96, "Cl 3.25", 0.0, 0.04], [9.2, -3.52, 49.53, "Cl 2.90", 0.0, 0.47], [13.4, -2.87, 48.07, "Cl 2.59", 0.02, 1.91], [17.7, -2.22, 45.24, "Cl 2.34", 0.15, 4.63], [22.2, -1.57, 41.74, "O 2.22", 0.64, 7.62], [26.9, -0.93, 33.62, "O 1.64", 2.24, 14.13], [30.2, -0.55, 23.16, "O 1.44", 6.8, 20.1], [62.5, 1.49, 7.08, "Hf 2.23", 20.17, 22.18], [102.2, 3.36, 1.95, "O 2.02", 11.55, 31.64], [207.8, 2.39, 1.79, "Hf 2.46", 12.1, 22.58], [330.8, 0.9, 0.42, "O 2.32", 11.63, 18.26]]}}, "the_hardest_collision": {"about": "The step with the greatest force on the projectile, before anything had left. Its potential energy counts from the slab at rest and the projectile far away, and is a single point in each method on r²SCAN's structures.", "fs": 30.2, "depth_Å": -0.55, "nearest_atom": "O", "distance_Å": 1.44, "r²SCAN_force_eV_per_Å": 31.2, "the_projectile's_kinetic_energy_eV": 23.16, "potential_energy_eV": {"r²SCAN": 20.1, "r²SCAN+rVV10": 19.83, "PBEsol": 18.68, "RPBE": 20.8}, "the_methods'_spread": "2.12 eV, which is 4% of the impact's energy"}, "afterwards": {"about": "The slab was relaxed in r²SCAN to forces of 0.04 eV/Å, which can leave a few tenths of an eV of strain. The lasting energy is that of this slab over the untouched slab's and the free projectile's. The other methods' are single points on r²SCAN's structures.", "lasting_energy_eV (negative is downhill)": {"r²SCAN": 6.28, "r²SCAN+rVV10": 6.2, "PBEsol": 5.92, "RPBE": 6.25}, "methods_on_its_sign": "they agree", "starting_places_with_no_like_atom_within_1_Å": "1 Hf, 1 Cl and 1 O", "the_projectile's_place": "-0.40 0.02 -0.90", "the_furthest_moves_of_over_1_Å": ["O from 0.12 0.06 -0.63 to 0.17 0.28 -4.17", "O from 0.14 0.27 -4.20 to -2.61 -0.78 -4.91", "O from -2.61 -0.77 -4.79 to -4.65 -1.87 -2.90", "O from -4.60 -1.87 -2.88 to -4.15 0.02 -1.34", "O from -3.96 -0.01 -1.00 to -4.28 -0.21 1.02", "Hf from -1.86 -0.32 -0.15 to -2.44 -0.27 1.26", "Cl from -2.55 -0.02 2.14 to -2.08 -0.25 3.58"]}, "starting_structure": {"about": "36 atoms at and beneath the first contact, relaxed in r²SCAN. All places are in Cartesian Å, with x and y from the aim, and z from the host's top. The line of flight crosses x = y = 0 at z = -0.02.", "cell": [[6.925, 11.033, 0.0], [-16.815, 11.033, 0.0], [0.0, 0.0, 25.3]], "r²SCAN_gap_on_these_k-points_eV": 3.57, "atoms": ["Cl -2.55 -0.02 2.14", "Cl 3.07 -3.69 2.15", "Cl 2.25 -0.44 1.66", "Cl -3.35 3.24 1.66", "Cl 0.25 2.17 1.45", "Cl -0.36 -2.22 1.10", "O -2.90 -2.06 0.00", "O 3.38 1.61 -0.01", "Hf 4.17 -0.24 -0.01", "Hf -1.43 3.44 -0.02", "Hf -2.10 -3.92 -0.02", "Hf -1.86 -0.32 -0.15", "O -2.23 1.62 -0.34", "O 3.36 -2.06 -0.34", "Hf 1.38 -1.65 -0.59", "Hf -4.21 2.02 -0.59", "O 0.12 0.06 -0.63", "Hf 1.47 1.67 -0.75", "O -3.96 -0.01 -1.00", "O 2.30 3.67 -1.00", "O 1.61 -3.68 -1.01", "O 2.51 -0.09 -1.42", "O -3.10 3.58 -1.42", "O -0.20 2.91 -1.53", "O -0.87 -4.46 -1.53", "O -1.84 -0.84 -2.28", "O 0.88 -1.78 -2.65", "O 1.66 1.81 -2.88", "Hf -3.52 0.05 -3.18", "Hf 2.07 -3.63 -3.19", "O -2.29 1.68 -3.35", "O 3.32 -2.00 -3.35", "Hf 2.17 -0.22 -3.51", "Hf -0.36 2.31 -3.56", "Hf -0.92 -1.65 -3.90", "O 0.14 0.27 -4.20"]}, "run_times": ["r²SCAN relaxation in VASP, 2 runs (240 atoms): 2,219 to 4,920 s each on 32 vCPUs (AMD EPYC).", "single points of a free atom or molecule in VASP, in several spin states (r²SCAN) (1 atoms): 32 s on 16 vCPUs (AMD EPYC).", "a leg of a r²SCAN trajectory in VASP, 9 runs (241 atoms): 5,152 to 8,578 s each on 32 vCPUs (AMD EPYC, Intel Xeon).", "r²SCAN relaxation in VASP, after an impact, 2 runs (241 atoms): 6,720 to 14,800 s each on 32 vCPUs (AMD EPYC).", "single points in VASP (r²SCAN, r²SCAN+rVV10, PBEsol, RPBE), 3 runs (240 to 241 atoms): 1,196 to 1,848 s each on 32 vCPUs (AMD EPYC, Intel Xeon).", "single points of a free atom or molecule in VASP, in several spin states (r²SCAN, r²SCAN+rVV10, PBEsol, RPBE) (1 atoms): 54 s on 16 vCPUs (AMD EPYC).", "r²SCAN single point in VASP, with Bader's charges by critic2 (240 atoms): 715 s on 32 vCPUs (AMD EPYC)."]}